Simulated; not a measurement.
{"material": "Fm-3m RbH(110) on P2₁/m HfS₃(001)", "family": "junctions of semiconductors and insulators", "design": {"substrate": "HfS3", "film": "RbH", "fit": 1}, "method": "One abrupt interface between two stoichiometric slabs in vacuum, at 0 K, with the film strained to the substrate. Indices are on the axes of each space group's standard setting. Each crystal was relaxed beforehand in r²SCAN+rVV10 in VASP. The learned potential PET-MAD ranked its faces and endings, and with D3 chose the arrangement, and but for magnetic metals and some other magnets set the film's thinning and inner displacements and each slab's far face, which DFT holds as they are. r²SCAN+rVV10 in our DFT code (PAW, 480 eV, dipole correction) relaxed up to 6 Å on each side of the interface, and the same atoms of each slab alone, for up to three pairs of endings. The values are those of the pair with the highest work of separation less the cost of its two cuts, which is the potential's less what the bare slabs gain in DFT. Band edges are those of the unstrained bulk crystals in HSE06, plus any spin–orbit shift from r²SCAN in VASP, lined up by the atoms' potentials in each slab's middle, and followed to the interface along any field there.", "check_against_measurements": {"summary": "The valence offsets were compared with published measurements on 103 pairs, whatever face was measured, and the conduction offsets on 40, many of them derived from measured gaps. They were 0.91 and 0.93 eV off (root mean square). Half of the valence offsets were within 0.38 eV, but 19 missed by over 1 eV, and the worst by 3.9 eV. Sorted afterwards, those with a face that is said to be made neutral by a partly filled plane, or with a warning of a field, did no better than predicting no change, and those with a gap of over 6 eV were about 1.2 eV off. The work and the dipole are unchecked. About a fifth of the library was added after this comparison: most of its magnets, ordered alloys and semimetals, every crystal of over 24 atoms, and those with Pr, Nd or a noble gas.", "properties": {"valence offset": {"bar": "missed, with a mean error in a change of 0.92 eV, against a bar of 0.35 and 1.76 for predicting no change", "least_change_taken_as_resolved": "0.95 eV"}, "conduction offset": {"bar": "missed, with a mean error in a change of 0.70 eV, against a bar of 0.35 and 1.42 for predicting no change", "least_change_taken_as_resolved": "0.95 eV"}}}, "known_limit": "Our DFT code often warns that a k-mesh, which is shifted off Γ, lacks the crystal's symmetry. For 107 bulk crystals with that warning, the HSE06 gaps were within 0.1 eV of VASP's. Its effect on the slabs is untested.", "warnings": ["Nothing tests how far the two crystals would react in time, or whether this interface could be grown. Other faces, endings or oxygen contents can give very different values."], "substrate": {"formula": "HfS3", "space_group": "P2_1/m", "lattice_lengths_A": [5.096, 3.591, 8.996], "face": "(001)", "cells_in_the_ending": 1, "outer_planes_before_relaxing": "S₂, Hf at 1.6 Å, S at 2.5 Å", "on_the_relaxed_bare_face": "each element's outermost atom lies at a depth of 0.0 Å for S and 1.6 Å for Hf", "hse06_gap_eV": 1.94, "r2scan_rvv10_gap_without_spin_orbit_coupling_eV": 1.41, "spin_orbit_coupling_included": true, "bare_ionisation_energy_eV": 6.55, "bare_electron_affinity_eV": 4.61}, "film": {"formula": "RbH", "space_group": "Fm-3m", "lattice_lengths_A": [5.961, 5.961, 5.961], "face": "(110)", "cells_in_the_ending": 1, "outer_planes_before_relaxing": "RbH, RbH at 2.1 Å", "on_the_relaxed_bare_face": "each element's outermost atom lies at a depth of 0.0 Å for Rb and 0.1 Å for H", "note": "The lattice lengths are the unstrained crystal's, and the bare levels the strained film's.", "hse06_gap_eV": 3.9, "r2scan_rvv10_gap_without_spin_orbit_coupling_eV": 3.24, "spin_orbit_coupling_included": true, "bare_ionisation_energy_eV": 3.91, "bare_electron_affinity_eV": 0.01}, "fit": "3 cells of RbH(110) on 4 of HfS₃(001), with [1-1-2] along [010], in 73.2 Å² and 150 atoms; the film is strained by −1.3% and −1.6% in the plane and +0.9% along its normal", "values": {"valence_offset_eV": 1.31, "conduction_offset_eV": 3.27, "work_of_separation_J_per_m2": 0.25, "shortest_distance_across_A": 3.3, "interface_dipole_eV": -1.33, "alignment": "staggered (type II), with the lower conduction edge in HfS₃ and the higher valence edge in RbH"}, "standard_errors": {}, "definitions": {"valence_offset_eV": "The film's valence edge less the substrate's.", "conduction_offset_eV": "The film's conduction edge less the substrate's.", "work_of_separation_J_per_m2": "The energy to part the interface into two relaxed slabs, with the film still strained.", "shortest_distance_across_A": "The shortest distance between an atom of the substrate and one of the film.", "interface_dipole_eV": "How far joining raises the film's levels against the substrate's, from where a common vacuum level puts them."}, "search": ["the learned potential PET-MAD, with D3's dispersion, relaxed 32 placings, and has a work of separation of 0.45 J/m² for this one", "HfS₃ ends, before relaxing and in one cell of its face, in S₂, Hf at 1.6 Å, S at 2.5 Å", "RbH ends, before relaxing and in one cell of its face, in RbH, RbH at 2.1 Å"], "other_endings": [], "bonding": "shortest distance across 3.30 Å (H–S, the film's atom first); contacts within 1.17 times their covalent radii and 0.7 Å of both atoms' shortest: Rb–S 8.2 per nm² at 3.32–3.72 Å", "structure": {"cell_A": [[7.182, 0.0, 0.0], [0.0, 10.191, 0.0], [0.0, 0.0, 57.6]], "symbols": "S S Hf S S Hf S S S S Hf S S Hf S S S S Hf S S Hf S S S S Hf S S Hf S S S S Hf S S Hf S S S S Hf S S Hf S S S S Hf S S Hf S S S S Hf S S Hf S S S S Hf S S Hf S S S S Hf S S Hf S S S S Hf S S Hf S S S S Hf S S Hf S S Rb H Rb H Rb H Rb H Rb H Rb H Rb H Rb H Rb H Rb H Rb H Rb H Rb H Rb H Rb H Rb H Rb H Rb H Rb H Rb H Rb H Rb H Rb H Rb H Rb H Rb H Rb H", "substrate_atoms": 96, "positions_from_the_learned_potential_A": [[0.9, 4.94, 6.94], [0.89, 1.92, 6.95], [2.69, 0.88, 8.5], [2.69, 3.43, 9.4], [0.9, 0.87, 10.35], [0.9, 3.42, 11.25], [2.69, 2.38, 12.79], [2.69, 4.45, 12.81], [0.9, 1.02, 15.85], [0.9, 3.1, 15.86], [2.69, 2.05, 17.41], [2.69, 4.6, 18.31], [0.9, 2.05, 19.26], [0.9, 4.6, 20.17], [2.69, 3.56, 21.71], [2.69, 0.54, 21.73], [0.9, 2.2, 24.77], [0.9, 4.28, 24.78], [2.69, 3.23, 26.33], [2.7, 0.69, 27.24], [0.9, 3.23, 28.19], [0.9, 0.69, 29.07], [2.69, 4.71, 30.6], [2.69, 1.68, 30.69], [0.9, 10.03, 6.94], [0.89, 7.01, 6.95], [2.69, 5.97, 8.5], [2.69, 8.52, 9.4], [0.9, 5.97, 10.35], [0.9, 8.52, 11.25], [2.69, 7.48, 12.79], [2.69, 9.55, 12.81], [0.9, 6.12, 15.85], [0.9, 8.19, 15.86], [2.69, 7.15, 17.41], [2.69, 9.7, 18.31], [0.9, 7.15, 19.26], [0.9, 9.7, 20.17], [2.69, 8.65, 21.71], [2.69, 5.63, 21.73], [0.9, 7.3, 24.77], [0.9, 9.37, 24.78], [2.69, 8.33, 26.33], [2.69, 5.79, 27.23], [0.9, 8.33, 28.18], [0.91, 5.78, 29.06], [2.72, 9.8, 30.58], [2.68, 6.77, 30.69], [4.49, 4.94, 6.94], [4.48, 1.92, 6.95], [6.28, 0.88, 8.5], [6.28, 3.43, 9.4], [4.49, 0.87, 10.35], [4.49, 3.42, 11.25], [6.28, 2.38, 12.79], [6.28, 4.45, 12.81], [4.49, 1.02, 15.85], [4.49, 3.1, 15.86], [6.28, 2.05, 17.41], [6.28, 4.6, 18.31], [4.49, 2.05, 19.26], [4.49, 4.6, 20.17], [6.28, 3.56, 21.71], [6.28, 0.54, 21.73], [4.49, 2.2, 24.77], [4.49, 4.28, 24.78], [6.28, 3.23, 26.33], [6.29, 0.68, 27.23], [4.49, 3.23, 28.19], [4.51, 0.68, 29.07], [6.28, 4.8, 30.69], [6.28, 1.75, 30.61], [4.49, 10.03, 6.94], [4.48, 7.01, 6.95], [6.28, 5.97, 8.5], [6.28, 8.52, 9.4], [4.49, 5.97, 10.35], [4.49, 8.52, 11.25], [6.28, 7.48, 12.79], [6.28, 9.55, 12.81], [4.49, 6.12, 15.85], [4.49, 8.19, 15.86], [6.28, 7.15, 17.41], [6.28, 9.7, 18.31], [4.49, 7.15, 19.26], [4.49, 9.7, 20.17], [6.28, 8.65, 21.71], [6.28, 5.63, 21.73], [4.49, 7.3, 24.77], [4.49, 9.37, 24.78], [6.28, 8.33, 26.33], [6.28, 5.77, 27.24], [4.49, 8.33, 28.18], [4.47, 5.78, 29.06], [6.31, 9.88, 30.7], [6.27, 6.87, 30.54], [4.14, 3.29, 50.66], [6.54, 1.61, 50.49], [0.56, 3.31, 48.54], [2.94, 1.59, 48.66], [1.73, 10.09, 46.44], [6.53, 1.6, 46.38], [0.55, 3.29, 44.31], [5.34, 4.99, 44.31], [4.14, 3.29, 42.19], [6.53, 1.6, 42.19], [0.55, 3.29, 40.06], [2.94, 1.6, 40.06], [4.15, 3.31, 37.79], [6.53, 1.6, 38.11], [0.56, 3.32, 35.83], [5.34, 5.03, 35.81], [4.2, 3.3, 33.5], [6.47, 1.64, 34.16], [6.53, 6.69, 50.66], [1.75, 5.01, 50.49], [2.95, 6.7, 48.54], [5.33, 4.99, 48.66], [4.13, 3.29, 46.44], [1.74, 5.0, 46.38], [2.94, 6.69, 44.31], [0.55, 8.39, 44.31], [6.53, 6.69, 42.19], [1.75, 4.99, 42.19], [2.94, 6.69, 40.06], [5.34, 4.99, 40.06], [6.55, 6.69, 37.88], [1.75, 5.0, 38.1], [2.96, 6.71, 35.8], [0.53, 8.41, 35.86], [6.57, 6.73, 33.8], [1.77, 4.99, 34.1], [1.75, 10.09, 50.66], [4.15, 8.4, 50.49], [5.35, 10.1, 48.54], [0.54, 8.38, 48.66], [6.52, 6.69, 46.44], [4.13, 8.39, 46.38], [5.34, 10.09, 44.31], [2.94, 1.6, 44.31], [1.75, 10.09, 42.19], [4.14, 8.39, 42.19], [5.34, 10.09, 40.06], [0.55, 8.39, 40.06], [1.75, 10.11, 37.85], [4.13, 8.38, 38.1], [5.29, 10.11, 35.85], [2.91, 1.61, 35.78], [1.62, 10.13, 33.72], [4.11, 8.44, 34.08]], "relaxed_positions_A": [[0.9, 4.94, 6.94], [0.89, 1.92, 6.95], [2.69, 0.88, 8.5], [2.69, 3.43, 9.4], [0.9, 0.87, 10.35], [0.9, 3.42, 11.25], [2.69, 2.38, 12.79], [2.69, 4.45, 12.81], [0.9, 1.02, 15.85], [0.9, 3.1, 15.86], [2.69, 2.05, 17.41], [2.69, 4.6, 18.31], [0.9, 2.05, 19.26], [0.9, 4.6, 20.17], [2.69, 3.56, 21.71], [2.69, 0.54, 21.73], [0.9, 2.2, 24.77], [0.9, 4.28, 24.78], [2.69, 3.23, 26.33], [2.7, 0.69, 27.25], [0.9, 3.23, 28.19], [0.89, 0.69, 29.09], [2.68, 4.7, 30.62], [2.69, 1.68, 30.71], [0.9, 10.03, 6.94], [0.89, 7.01, 6.95], [2.69, 5.97, 8.5], [2.69, 8.52, 9.4], [0.9, 5.97, 10.35], [0.9, 8.52, 11.25], [2.69, 7.48, 12.79], [2.69, 9.55, 12.81], [0.9, 6.12, 15.85], [0.9, 8.19, 15.86], [2.69, 7.15, 17.41], [2.69, 9.7, 18.31], [0.9, 7.15, 19.26], [0.9, 9.7, 20.17], [2.69, 8.65, 21.71], [2.69, 5.63, 21.73], [0.9, 7.3, 24.77], [0.9, 9.37, 24.78], [2.69, 8.33, 26.33], [2.69, 5.78, 27.23], [0.9, 8.33, 28.19], [0.91, 5.77, 29.09], [2.71, 9.79, 30.6], [2.68, 6.78, 30.71], [4.49, 4.94, 6.94], [4.48, 1.92, 6.95], [6.28, 0.88, 8.5], [6.28, 3.43, 9.4], [4.49, 0.87, 10.35], [4.49, 3.42, 11.25], [6.28, 2.38, 12.79], [6.28, 4.45, 12.81], [4.49, 1.02, 15.85], [4.49, 3.1, 15.86], [6.28, 2.05, 17.41], [6.28, 4.6, 18.31], [4.49, 2.05, 19.26], [4.49, 4.6, 20.17], [6.28, 3.56, 21.71], [6.28, 0.54, 21.73], [4.49, 2.2, 24.77], [4.49, 4.28, 24.78], [6.28, 3.23, 26.33], [6.29, 0.68, 27.23], [4.49, 3.23, 28.19], [4.51, 0.69, 29.09], [6.28, 4.79, 30.72], [6.28, 1.77, 30.62], [4.49, 10.03, 6.94], [4.48, 7.01, 6.95], [6.28, 5.97, 8.5], [6.28, 8.52, 9.4], [4.49, 5.97, 10.35], [4.49, 8.52, 11.25], [6.28, 7.48, 12.79], [6.28, 9.55, 12.81], [4.49, 6.12, 15.85], [4.49, 8.19, 15.86], [6.28, 7.15, 17.41], [6.28, 9.7, 18.31], [4.49, 7.15, 19.26], [4.49, 9.7, 20.17], [6.28, 8.65, 21.71], [6.28, 5.63, 21.73], [4.49, 7.3, 24.77], [4.49, 9.37, 24.78], [6.28, 8.33, 26.33], [6.28, 5.77, 27.24], [4.49, 8.33, 28.19], [4.47, 5.78, 29.09], [6.3, 9.89, 30.73], [6.27, 6.88, 30.58], [4.14, 3.31, 50.68], [6.54, 1.63, 50.51], [0.55, 3.32, 48.56], [2.93, 1.61, 48.68], [1.73, 10.11, 46.46], [6.52, 1.62, 46.4], [0.54, 3.31, 44.33], [5.33, 5.01, 44.33], [4.14, 3.31, 42.21], [6.53, 1.61, 42.21], [0.54, 3.31, 40.08], [2.94, 1.61, 40.08], [4.14, 3.31, 37.93], [6.53, 1.62, 37.99], [0.56, 3.32, 35.82], [5.33, 4.99, 35.77], [4.18, 3.31, 33.63], [6.52, 1.59, 33.9], [6.53, 6.71, 50.68], [1.75, 5.02, 50.51], [2.95, 6.72, 48.56], [5.33, 5.0, 48.68], [4.12, 3.31, 46.46], [1.73, 5.01, 46.4], [2.94, 6.71, 44.33], [0.54, 8.41, 44.33], [6.53, 6.71, 42.21], [1.74, 5.01, 42.21], [2.94, 6.71, 40.08], [5.33, 5.01, 40.08], [6.52, 6.71, 37.98], [1.74, 5.01, 37.99], [2.94, 6.7, 35.85], [0.54, 8.42, 35.84], [6.53, 6.74, 33.88], [1.76, 5.03, 33.85], [1.74, 10.11, 50.68], [4.14, 8.42, 50.51], [5.34, 10.12, 48.56], [0.54, 8.4, 48.68], [6.51, 6.71, 46.46], [4.13, 8.41, 46.4], [5.33, 10.11, 44.33], [2.94, 1.61, 44.33], [1.74, 10.11, 42.21], [4.14, 8.41, 42.21], [5.33, 10.11, 40.08], [0.54, 8.41, 40.08], [1.74, 10.11, 37.96], [4.13, 8.4, 38.0], [5.31, 10.13, 35.87], [2.94, 1.64, 35.74], [1.69, 10.1, 33.8], [4.13, 8.42, 33.94]], "largest_force_eV_per_A": 0.033}, "run_times": ["structure search with the learned potential PET-MAD and D3 (150 atoms): 178 s on 16 vCPUs (AMD EPYC).", "r²SCAN+rVV10 potentials and edges of a bulk crystal in our DFT code, 2 runs (2 to 8 atoms): 5 to 7 s each on 16 vCPUs (AMD EPYC, Intel Xeon).", "HSE06 band edges of a bulk crystal in our DFT code, 2 runs (2 to 8 atoms): 5 to 13 s each on 16 vCPUs (AMD EPYC, Intel Xeon).", "r²SCAN+rVV10 relaxation of a slab in our DFT code, 3 runs (54 to 150 atoms): 50 to 547 s each on 16 vCPUs (Intel Xeon).", "r²SCAN+rVV10 single point of a slab in our DFT code, 3 runs (54 to 150 atoms): 29 to 318 s each on 16 vCPUs (AMD EPYC, Intel Xeon)."]}